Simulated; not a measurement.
{"formula": "Ba5Sb2P", "space_group": "Pnma", "property": "orbital make-up of the electronic states", "method": {"name": "r²SCAN+rVV10, with Löwdin's projections of the states", "program": "our DFT code", "known_error": "In our tests on 61 crystals, our DFT code and VASP agreed within 0.05 eV on a centre and 1 point on a share nine times in ten, but another choice of orbitals often changes a share by 10 to 60% of itself, and typically moves a centre by 0.1 eV, or by 0.3 for an early metal's d and 0.7 for a metal's p."}, "notes": ["Our DFT code projects the states on free atoms' orbitals, made orthogonal by Löwdin's method, and our own script averages over energy, so counts and shares are approximate.", "A shell's centre is the mean energy of the middle 80% of its filled states, over all its element's atoms, and its marks are the means around their 10% and 90% points. Its count includes its share of the bonds, so a formally empty shell has one too.", "Energies are from the valence-band top, and states are counted down to −17 eV. A shell may have gaps between its marks, so its centre is a mean and needn't be a level. Weight in a distant band can pull a mark far out, and the centre too.", "The shares of the highest filled and the lowest empty state are means over any states that are degenerate with them. Those within 0.3 eV can differ, since a flatter band nearby can outweigh that state.", "The rest of the states lies in shells that aren't named, such as most elements' outer s, or in no orbital, as between the atoms. Most metals' empty p shells aren't projected on, so their neighbours' counts and shares take in part of that weight.", "The empty d shell of Ba is projected on for the shares, and not for the counts.", "The d shell of Ba is wide enough to take in part of the neighbours' states, so its weight in the filled states can be too high.", "These states are calculated without spin–orbit coupling, which would split Ba 5p and Sb 5p.", "The remaining notes are on the crystal's structure and ground state.", "r²SCAN+rVV10 can choose the wrong magnetic order, or give one to a crystal that really has none."], "caution": "The crystal's structure or ground state is in some doubt; see the notes after the results.", "structure": {"cell": {"a": 13.679, "b": 10.322, "c": 9.02}, "sites": [["Ba", "4c", 0.0006, 0.25, 0.048], ["Ba", "4c", 0.1996, 0.25, 0.6416], ["Ba", "4c", 0.2886, 0.25, 0.1647], ["Ba", "8d", 0.0744, 0.531, 0.3138], ["Sb", "8d", 0.1719, 0.0079, 0.9322], ["P", "4c", 0.0108, 0.25, 0.4312]], "relaxed_in": "r²SCAN+rVV10", "starting_structure": "a guess, made by putting other elements into another crystal's structure, and relaxing or resizing it with learned potentials"}, "values": {"filled_shells": {"Ba 5p": {"electrons_per_atom": 6.0, "centre_eV": -14.22, "lower_mark_eV": -14.6, "upper_mark_eV": -14.0}, "Sb 5s": {"electrons_per_atom": 1.8, "centre_eV": -8.54, "lower_mark_eV": -8.7, "upper_mark_eV": -8.4}, "Sb 5p": {"electrons_per_atom": 5.0, "centre_eV": -1.75, "lower_mark_eV": -2.6, "upper_mark_eV": -1.2}, "P 3p": {"electrons_per_atom": 4.9, "centre_eV": -2.08, "lower_mark_eV": -2.7, "upper_mark_eV": -1.6}}, "shares_within_0.3_eV_of_the_valence_band_top_percent": {"Ba 5d": 65, "P 3p": 8, "Sb 5p": 3, "the rest": 23}, "shares_within_0.3_eV_of_the_conduction_band_bottom_percent": {"Ba 5d": 89, "Sb 5p": 2, "P 3p": 1, "the rest": 8}, "shares_of_the_highest_filled_state_percent": {"Ba 5d": 62, "P 3p": 9, "Sb 5p": 2, "the rest": 26}, "shares_of_the_lowest_empty_state_percent": {"Ba 5d": 85, "Sb 5p": 2, "P 3p": 2, "the rest": 11}}, "ground_state": {"method": "r²SCAN+rVV10", "program": "our DFT code", "energy_above_hull_meV_per_atom": 0, "magnetic_order": "antiferromagnetic"}, "notes_on_the_results": {"notes": ["The highest energy at which Ba 5p holds most of the states is −13.85 eV, and the next band begins 4.35 eV above that.", "The remaining notes are on the crystal's structure and ground state.", "Learned potentials relaxed some other structures of this formula and put them higher, and DFT didn't calculate them, so one may still be lower.", "Each spin is spread over several atoms or lies between them. The spin density's absolute value adds up to 0.91 μB per formula unit, and the moments within atomic spheres, without their signs, to 0.21. The state that counts as parallel spins has a net moment of 1.00 μB per formula unit.", "The ground state's band edges weren't searched for again with spin–orbit coupling, so its gap with that may be too wide."]}, "run_times": {"this_property": ["Our DFT code, r²SCAN+rVV10 single point with density of states, 2 runs (64 atoms, 3×3×3 k-mesh, 4×4×4 k-mesh for the density of states, spin-polarised): 35 to 39 min each on 16 vCPUs (Intel Xeon).", "Of these, the runs added for the analysis of the shells (methods run: r²SCAN+rVV10) used 9.3 vCPU-hours.", "Of these, the runs added for the analysis of the band edges (methods run: r²SCAN+rVV10) used 10 vCPU-hours.", "A calculation may also rest on runs that weren't added for it."]}}